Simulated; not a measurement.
{"material": "P6₃/mmc Ti₃SiC₂(0001) on Fd-3m Ge(111)", "family": "metals on semiconductors and insulators", "design": {"substrate": "Ge", "film": "Ti3SiC2", "fit": 1}, "method": "One abrupt interface between two stoichiometric slabs in vacuum, at 0 K, with the film strained to the substrate. Indices are on the axes of each space group's standard setting. Each crystal was relaxed beforehand in r²SCAN+rVV10 in VASP. The learned potential PET-MAD ranked its faces and endings, and with D3 chose the arrangement, and but for magnetic metals and some other magnets set the film's thinning and inner displacements and each slab's far face, which DFT holds as they are. r²SCAN+rVV10 in our DFT code (PAW, 480 eV, dipole correction) relaxed up to 6 Å on each side of the interface, and the same atoms of each slab alone, for up to three pairs of endings. The values are those of the pair with the highest work of separation less the cost of its two cuts, which is the potential's less what the bare slabs gain in DFT. Band edges are those of the unstrained bulk crystals in HSE06, plus any spin–orbit shift from r²SCAN in VASP, lined up by the atoms' potentials in each slab's middle, and followed to the interface along any field there.", "check_against_measurements": {"summary": "The barriers were compared with published measurements on 249 pairs, whatever face was measured and with a pair's two barriers related by its measured gap, and were 0.45 eV off for electrons and 0.53 for holes (root mean square), with the largest misses on wide gaps. Their differences between two substrates under one metal beat predicting none, though for electrons only narrowly without the gaps of over 5 eV, but those between two metals on one substrate didn't: they were 0.44 eV off against 0.38, though 70% of those measured at 0.2 eV or more had the right sign. The works were compared with those of 62 pairs, mostly from liquid drops on ceramics or glass and then raised by 28% (the median by which the solid metals' calculated surface energies exceed their liquids' measured surface tensions), and were 0.76 J/m² too high on average, most of all on nitrides, SiC and diamond, and their differences were worse than predicting none (1.04 against 0.54 J/m²). The dipole is unchecked. Where two metals' barriers were calculated to differ by 0.65 eV or more, the measured difference was typically a third of that, so a ranking of metals is the calculation's, and may not hold in real contacts. The 25 electron barriers that were calculated at 0.6 eV or less, with 1.5 eV or more for holes, were 0.5 eV too low on average. About a fifth of the library was added after this comparison: most of its magnets, ordered alloys and semimetals, every crystal of over 24 atoms, and those with Pr, Nd or a noble gas. Eleven electron barriers with those metals, seven of them Cr's, were then 0.77 eV off, or 0.43 without Cr on BN, which was 2.2 eV too low. Three more were stopped unfinished.", "properties": {"electron barrier": {"bar": "missed, with an error in a change of substrate of 0.63 eV, against a bar of 0.40 and 1.31 for predicting no change", "least_change_taken_as_resolved": "0.65 eV"}, "hole barrier": {"bar": "missed, with an error in a change of substrate of 0.80 eV, against a bar of 0.40 and 1.71 for predicting no change", "least_change_taken_as_resolved": "0.8 eV"}}, "failed": {"a barrier's change between two metals on one substrate": "an error of 0.44 eV, against a bar of 0.40 and 0.38 for predicting no change", "work of separation": "an error in a change of 1.04 J/m², against a bar of 0.45 and 0.54 for predicting no change"}}, "known_limit": "Against measurements of liquid metals on crystals with a gap, this method's works of separation did worse than predicting no change. They are those of ideal, clean faces, and can be many times the measured ones, above all on diamond, SiC and nitrides. Our DFT code often warns that a k-mesh, which is shifted off Γ, lacks the crystal's symmetry. For 107 bulk crystals with that warning, the HSE06 gaps were within 0.1 eV of VASP's. Its effect on the slabs is untested.", "warnings": ["Nothing tests how far the two crystals would react in time, or whether this interface could be grown. Other faces, endings or oxygen contents can give very different values."], "caution": "Some of these results are doubtful; see the notes after them.", "substrate": {"formula": "Ge", "space_group": "Fd-3m", "lattice_lengths_A": [5.658, 5.658, 5.658], "face": "(111)", "cells_in_the_ending": 1, "outer_planes_before_relaxing": "Ge, Ge at 0.8 Å", "hse06_gap_eV": 0.67, "r2scan_rvv10_gap_without_spin_orbit_coupling_eV": 0.44, "spin_orbit_coupling_included": true, "bare_ionisation_energy_eV": 4.84, "bare_electron_affinity_eV": 4.17}, "film": {"formula": "Ti3SiC2", "space_group": "P6_3/mmc", "lattice_lengths_A": [3.066, 3.066, 17.651], "face": "(0001)", "cells_in_the_ending": 1, "outer_planes_before_relaxing": "Ti, C at 1.1 Å, Ti at 2.4 Å", "on_the_relaxed_bare_face": "each element's outermost atom lies at a depth of 0.0 Å for Ti, 1.1 Å for C and 6.8 Å for Si", "note": "The lattice lengths are the unstrained crystal's, and the bare levels the strained film's.", "bare_work_function_eV": 4.86}, "fit": "7 cells of Ti₃SiC₂(0001) on 4 of Ge(111), with [41-50] along [10-1], in 55.4 Å² and 144 atoms; the film is strained by −1.4% and −1.4% in the plane and +0.9% along its normal", "values": {"electron_barrier_eV": 0.7, "hole_barrier_eV": -0.03, "work_of_separation_J_per_m2": 3.32, "shortest_distance_across_A": 2.56, "interface_dipole_eV": -0.02}, "standard_errors": {"electron_barrier_eV": 0.2, "hole_barrier_eV": 0.2, "interface_dipole_eV": 0.2}, "definitions": {"electron_barrier_eV": "The substrate's conduction edge less the Fermi level.", "hole_barrier_eV": "The Fermi level less the substrate's valence edge.", "work_of_separation_J_per_m2": "The energy to part the interface into two relaxed slabs, with the film still strained.", "shortest_distance_across_A": "The shortest distance between an atom of the substrate and one of the film.", "interface_dipole_eV": "How far joining raises the film's levels against the substrate's, from where a common vacuum level puts them.", "standard_errors": "Rough allowances for tied endings, a field in a slab, charge in r²SCAN's bands or a semimetal's gap on the k-mesh. They aren't statistical, and leave out the method's own error."}, "search": ["the learned potential PET-MAD, with D3's dispersion, relaxed 32 placings of 2 pairs of endings, and has a work of separation of 3.64 J/m² for this one", "Ge ends, before relaxing and in one cell of its face, in Ge, Ge at 0.8 Å", "Ti₃SiC₂ ends, before relaxing and in one cell of its face, in Ti, C at 1.1 Å, Ti at 2.4 Å", "the far face of Ge, away from the interface, is capped with hydrogen, which the count of atoms includes"], "other_endings": ["in the same DFT with Ti₃SiC₂ ending in Si, Ti at 2.0 Å, which ranks 1.00 J/m² behind: electron barrier 0.70 eV, hole barrier −0.03 eV, dipole +0.31 eV and work of separation 2.05 J/m², with a bare work function of 5.18 eV for Ti₃SiC₂ and Si–Ge nearest across (its joined cell's furthest atom, of Si, moved 0.90 Å; less sure, for charge in r²SCAN's own bands, a negative barrier, states deep in a bare slab's gap and a rearranged bare slab)"], "bonding": "shortest distance across 2.56 Å (Ti–Ge, the film's atom first); contacts within 1.17 times their covalent radii and 0.7 Å of both atoms' shortest: Ti–Ge 27.1 per nm² at 2.56–3.20 Å", "structure": {"cell_A": [[8.002, 0.0, 0.0], [-4.001, 6.93, 0.0], [0.0, 0.0, 53.76]], "symbols": "Ge Ge Ge Ge Ge Ge Ge Ge Ge Ge Ge Ge Ge Ge H Ge Ge Ge Ge Ge Ge Ge Ge Ge Ge Ge Ge Ge Ge H Ge Ge Ge Ge Ge Ge Ge Ge Ge Ge Ge Ge Ge Ge H Ge Ge Ge Ge Ge Ge Ge Ge Ge Ge Ge Ge Ge Ge H Si Ti C Ti C Ti Si Ti C Ti C Ti Si Ti C Ti C Ti Si Ti C Ti C Ti Si Ti C Ti C Ti Si Ti C Ti C Ti Si Ti C Ti C Ti Si Ti C Ti C Ti Si Ti C Ti C Ti Si Ti C Ti C Ti Si Ti C Ti C Ti Si Ti C Ti C Ti Si Ti C Ti C Ti Si Ti C Ti C Ti", "substrate_atoms": 60, "positions_from_the_learned_potential_A": [[2.01, 1.16, 8.36], [0.01, 2.31, 9.14], [0.01, 2.31, 11.58], [0.01, 0.0, 12.4], [0.0, 0.0, 14.85], [2.0, 1.15, 15.67], [2.0, 1.15, 18.12], [0.0, 2.31, 18.94], [0.0, 2.31, 21.39], [0.0, 0.0, 22.2], [4.01, 6.82, 24.66], [1.96, 1.19, 25.36], [1.96, 1.18, 27.79], [-0.01, 2.3, 28.85], [2.01, 1.16, 6.82], [0.01, 4.62, 8.36], [-1.99, 5.78, 9.14], [-1.99, 5.78, 11.58], [-1.99, 3.47, 12.4], [-2.0, 3.46, 14.85], [-0.0, 4.62, 15.67], [-0.0, 4.62, 18.12], [-2.0, 5.77, 18.94], [-2.0, 5.77, 21.39], [-2.0, 3.46, 22.2], [5.89, 3.51, 24.66], [-0.02, 4.57, 25.36], [-0.01, 4.57, 27.8], [-1.74, 5.89, 28.86], [0.01, 4.62, 6.82], [6.01, 1.16, 8.36], [4.01, 2.31, 9.14], [4.01, 2.31, 11.58], [4.01, 0.0, 12.4], [4.0, 0.0, 14.85], [6.0, 1.15, 15.67], [6.0, 1.15, 18.12], [4.0, 2.31, 18.94], [4.0, 2.31, 21.39], [4.0, 0.0, 22.2], [-0.0, 6.93, 24.66], [6.04, 1.16, 25.36], [6.04, 1.16, 27.8], [3.97, 2.01, 28.86], [6.01, 1.16, 6.82], [4.01, 4.62, 8.36], [2.01, 5.78, 9.14], [2.01, 5.78, 11.58], [2.01, 3.47, 12.4], [2.0, 3.46, 14.85], [4.0, 4.62, 15.67], [4.0, 4.62, 18.12], [2.0, 5.77, 18.94], [2.0, 5.77, 21.39], [2.0, 3.46, 22.2], [2.09, 3.54, 24.66], [4.0, 4.62, 25.88], [4.0, 4.61, 29.0], [1.76, 5.93, 28.87], [4.01, 4.62, 6.82], [6.29, 2.63, 46.94], [6.87, 0.98, 44.82], [5.15, 1.31, 43.69], [6.29, 2.63, 42.41], [6.87, 0.98, 41.11], [5.15, 1.31, 39.99], [6.29, 2.63, 37.95], [5.15, 1.31, 35.9], [6.86, 0.98, 34.79], [6.3, 2.63, 33.49], [5.16, 1.3, 32.18], [6.85, 0.99, 31.08], [3.43, 1.64, 46.94], [0.01, 6.92, 44.82], [2.29, 0.32, 43.69], [3.44, 1.64, 42.41], [0.01, 6.92, 41.11], [2.29, 0.32, 39.99], [3.44, 1.64, 37.95], [2.29, 0.32, 35.9], [0.0, 6.92, 34.79], [3.43, 1.63, 33.5], [2.29, 0.33, 32.18], [0.0, 6.92, 31.08], [1.71, 6.59, 46.94], [2.29, 4.94, 44.82], [0.58, 5.27, 43.69], [1.72, 6.59, 42.41], [2.29, 4.94, 41.11], [0.58, 5.27, 39.99], [1.72, 6.59, 37.95], [0.58, 5.27, 35.9], [2.29, 4.94, 34.79], [1.71, 6.59, 33.5], [0.56, 5.26, 32.18], [2.33, 4.95, 31.17], [0.57, 0.66, 46.94], [-2.85, 5.93, 44.82], [3.44, 6.26, 43.69], [0.58, 0.65, 42.41], [-2.85, 5.93, 41.11], [3.44, 6.26, 39.99], [0.58, 0.65, 37.95], [3.43, 6.26, 35.9], [-2.85, 5.93, 34.79], [0.57, 0.66, 33.49], [3.42, 6.29, 32.21], [-2.87, 5.89, 31.17], [-1.14, 5.6, 46.94], [-0.56, 3.95, 44.82], [-2.28, 4.28, 43.69], [-1.14, 5.6, 42.41], [-0.56, 3.95, 41.11], [-2.28, 4.28, 39.99], [-1.14, 5.6, 37.95], [-2.28, 4.28, 35.9], [-0.57, 3.95, 34.79], [-1.13, 5.6, 33.5], [-2.25, 4.28, 32.21], [-0.55, 3.95, 31.07], [1.14, 3.62, 46.94], [1.72, 1.97, 44.82], [0.01, 2.3, 43.69], [1.15, 3.62, 42.41], [1.72, 1.97, 41.11], [0.01, 2.3, 39.99], [1.15, 3.62, 37.95], [0.0, 2.3, 35.9], [1.72, 1.97, 34.79], [1.14, 3.61, 33.49], [0.0, 2.3, 32.19], [1.71, 1.96, 31.07], [4.0, 4.61, 46.94], [4.58, 2.96, 44.82], [2.87, 3.29, 43.69], [4.01, 4.61, 42.41], [4.58, 2.96, 41.11], [2.87, 3.29, 39.99], [4.01, 4.61, 37.95], [2.86, 3.29, 35.9], [4.58, 2.96, 34.79], [4.0, 4.61, 33.53], [2.84, 3.26, 32.21], [4.54, 2.99, 31.17]], "relaxed_positions_A": [[2.01, 1.16, 8.36], [0.01, 2.31, 9.14], [0.01, 2.31, 11.58], [0.01, 0.0, 12.4], [0.0, 0.0, 14.85], [2.0, 1.15, 15.67], [2.0, 1.15, 18.12], [0.0, 2.31, 18.94], [0.0, 2.31, 21.39], [0.0, 0.0, 22.2], [4.02, 6.83, 24.67], [1.97, 1.18, 25.35], [1.93, 1.18, 27.78], [-0.01, 2.31, 28.88], [2.01, 1.16, 6.82], [0.01, 4.62, 8.36], [-1.99, 5.78, 9.14], [-1.99, 5.78, 11.58], [-1.99, 3.47, 12.4], [-2.0, 3.46, 14.85], [0.0, 4.62, 15.67], [0.0, 4.62, 18.12], [-2.0, 5.77, 18.94], [-2.0, 5.77, 21.39], [-2.0, 3.46, 22.2], [5.9, 3.52, 24.67], [-0.01, 4.58, 25.36], [0.0, 4.57, 27.8], [-1.74, 5.89, 28.84], [0.01, 4.62, 6.82], [6.01, 1.16, 8.36], [4.01, 2.31, 9.14], [4.01, 2.31, 11.58], [4.01, 0.0, 12.4], [4.0, 0.0, 14.85], [6.0, 1.15, 15.67], [6.0, 1.15, 18.12], [4.0, 2.31, 18.94], [4.0, 2.31, 21.39], [4.0, 0.0, 22.2], [0.01, 6.93, 24.66], [6.04, 1.18, 25.35], [6.04, 1.2, 27.79], [3.94, 2.01, 28.85], [6.01, 1.16, 6.82], [4.01, 4.62, 8.36], [2.01, 5.78, 9.14], [2.01, 5.78, 11.58], [2.01, 3.47, 12.4], [2.0, 3.46, 14.85], [4.0, 4.62, 15.67], [4.0, 4.62, 18.12], [2.0, 5.77, 18.94], [2.0, 5.77, 21.39], [2.0, 3.46, 22.2], [2.09, 3.52, 24.67], [3.99, 4.63, 25.85], [4.0, 4.62, 28.95], [1.76, 5.97, 28.86], [4.01, 4.62, 6.82], [6.27, 2.63, 46.92], [6.85, 0.98, 44.8], [5.14, 1.31, 43.67], [6.28, 2.63, 42.38], [6.85, 0.98, 41.09], [5.14, 1.31, 39.96], [6.28, 2.63, 37.92], [5.13, 1.31, 35.88], [6.85, 0.98, 34.76], [6.29, 2.63, 33.49], [5.15, 1.3, 32.16], [6.85, 1.0, 31.07], [3.41, 1.64, 46.92], [-0.01, 6.92, 44.8], [2.28, 0.32, 43.67], [3.42, 1.64, 42.38], [-0.01, 6.92, 41.09], [2.28, 0.32, 39.96], [3.42, 1.64, 37.92], [2.28, 0.32, 35.88], [-0.01, 6.92, 34.76], [3.42, 1.63, 33.49], [2.28, 0.33, 32.17], [-0.01, 6.92, 31.07], [1.7, 6.59, 46.92], [2.28, 4.94, 44.8], [0.57, 5.27, 43.67], [1.71, 6.59, 42.38], [2.28, 4.94, 41.09], [0.57, 5.27, 39.96], [1.71, 6.59, 37.92], [0.56, 5.27, 35.88], [2.28, 4.94, 34.77], [1.7, 6.59, 33.49], [0.55, 5.27, 32.17], [2.32, 4.95, 31.14], [0.56, 0.65, 46.92], [-2.86, 5.93, 44.8], [3.42, 6.26, 43.67], [0.56, 0.65, 42.38], [-2.86, 5.93, 41.09], [3.42, 6.26, 39.96], [0.56, 0.65, 37.92], [3.42, 6.26, 35.88], [-2.86, 5.93, 34.76], [0.56, 0.65, 33.49], [3.4, 6.28, 32.19], [-2.87, 5.89, 31.14], [-1.16, 5.6, 46.92], [-0.58, 3.95, 44.8], [-2.29, 4.28, 43.67], [-1.15, 5.6, 42.38], [-0.58, 3.95, 41.09], [-2.29, 4.28, 39.96], [-1.15, 5.6, 37.92], [-2.3, 4.28, 35.88], [-0.58, 3.95, 34.77], [-1.15, 5.6, 33.49], [-2.27, 4.28, 32.19], [-0.54, 3.94, 31.08], [1.13, 3.62, 46.92], [1.71, 1.97, 44.8], [-0.01, 2.3, 43.67], [1.14, 3.62, 42.38], [1.71, 1.97, 41.09], [-0.01, 2.3, 39.96], [1.14, 3.62, 37.92], [-0.01, 2.3, 35.88], [1.71, 1.97, 34.77], [1.13, 3.61, 33.49], [-0.01, 2.3, 32.2], [1.69, 1.94, 31.07], [3.99, 4.61, 46.92], [4.57, 2.96, 44.8], [2.85, 3.29, 43.67], [3.99, 4.61, 42.38], [4.57, 2.96, 41.09], [2.85, 3.29, 39.96], [3.99, 4.61, 37.92], [2.85, 3.29, 35.88], [4.57, 2.95, 34.76], [3.99, 4.61, 33.52], [2.84, 3.27, 32.19], [4.53, 2.99, 31.14]], "largest_force_eV_per_A": 0.033}, "notes_on_the_results": {"warnings": ["Alone, the slab of Ge has states deep in its gap, as a face that isn't fully reconstructed does. Its bare levels, the dipole and the work may therefore be far from a real surface's, and so may the line-up where the crystals hardly bond.", "The Fermi level has reached r²SCAN's own valence band, whose carriers hold it back, so the barriers are less sure. The edges are read just behind the relaxed atoms.", "A negative barrier's size isn't reliable, since the edges were corrected after the charge had settled, and the k-mesh misses the band's extremum. It means that there is little or no barrier, and that the other is about the gap."]}, "run_times": ["structure search with the learned potential PET-MAD and D3 (144 atoms): 319 s on 16 vCPUs (AMD EPYC).", "r²SCAN+rVV10 potentials and edges of a bulk crystal in our DFT code (2 atoms): 3 s on 16 vCPUs (AMD EPYC).", "HSE06 band edges of a bulk crystal in our DFT code (2 atoms): 4 s on 16 vCPUs (AMD EPYC).", "r²SCAN+rVV10 relaxation of a slab in our DFT code, 5 runs (60 to 144 atoms): 71 to 261 s each on 16 vCPUs (AMD EPYC, Intel Xeon).", "r²SCAN+rVV10 single point of a slab in our DFT code, 2 runs (144 atoms): 313 to 326 s each on 60 vCPUs (AMD EPYC, Intel Xeon).", "r²SCAN+rVV10 single point of a slab in our DFT code, 3 runs (60 to 84 atoms): 103 to 421 s each on 16 vCPUs (AMD EPYC, Intel Xeon)."]}